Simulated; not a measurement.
{"title": "Ordered monolayers of R–C≡CH (R = butyl) on bare Ta(110)", "method": "Plane-wave PAW DFT in VASP 6.6.1, at 0 K with no vibrations. rev-vdW-DF2 relaxed the structures, and r²SCAN+rVV10, optB88-vdW and BEEF-vdW are single points on those. The three vdW-DFs use VASP's recommended PAW datasets at 500 eV, and r²SCAN+rVV10 harder ones at 600 eV. The single points have real-space projectors, a dipole correction and on a metal a finer mesh of k-points than the relaxations. Smearing is Gaussian, of 0.15 eV on a metal and otherwise 0.03, and energies are extrapolated to none. At each density, rigid molecules with extended chains were packed from random starts, the learned potential PET-MAD-S with D3 relaxed and varied the best of those, and DFT relaxed the lowest few. The free molecule is the lowest of up to four conformers, with its chain extended.", "known_errors": "This kind of calculation missed our marks against measured monolayers, each of which was compared at its measured density, or else at the one with the lowest energy per molecule. For 33 layers the change of work function was off by 0.5 to 0.6 eV (69 to 87%, by the functional), mostly too negative, which is about as poor as guessing one value. Only 8 of those were measured from a clean face, and there rev-vdW-DF2 was off by 0.4 eV (56%). The tilts of 22 were off by 23° (109%), mostly too large. The thicknesses of 13 were off by 18%, and the densities of 18 by 19%, both mostly too small. The energies are unchecked. A second, harder search of 55 random layers found a packing over 0.1 eV lower for 3 of them, by up to 0.3 eV (16%). It moved their changes of work function, which depend strongly on the packing, by about 0.14 eV (12%) on average, and by up to 1.6 eV. Finer k-points moved 16 layers' energies by at most 0.02 eV (0.3% on average). The layer is a perfect crystal with at most three molecules in its cell, on a flat face. So small a cell can space the heads unevenly, which overstates a layer's crowding. A real layer has disordered chains, domains and pinholes, and may rebuild the face, as thiolates do on Cu, Ag and Au by binding adatoms. The search started from the stated form of the head, with acidic protons free to move, so another form may be lower. No barrier to forming the layer, or to its falling apart, was calculated. The energies leave out the entropy that a gas loses on binding, and any solvent, so they don't by themselves say which density forms. ", "face": {"name": "bare Ta(110)", "made": "The slab was cut from the bulk crystal, with 4 atomic layers. The lowest 2 are held at the bulk's places. It keeps the lattice constants of r²SCAN+rVV10, and was relaxed again in each layer's own cell."}, "molecule": {"formula": "C₆H₁₀", "smiles": "C#CCCCC", "R": "butyl"}, "equation": "R–C≡CH → RCC* + ½ H₂", "notation": "* marks what is on the face, and a negative energy is downhill from the clean face and the gas. A tilt is from the face's normal, and the thickness runs from the clean face's highest atom to each molecule's highest, both other than H, and is averaged over the cell's molecules. The change of work function is that of the vacuum level over the face, against that under the slab.", "layers": [{"molecules_per_nm²": 5.21, "area_per_molecule_Å²": 19.2, "molecules_in_the_cell": 2, "k_points": "5×9", "energy_of_the_equation_per_molecule_eV": {"rev-vdW-DF2": -4.02, "r²SCAN+rVV10": -4.42, "optB88-vdW": -4.0, "BEEF-vdW": -3.55}, "energy_per_area_in_rev-vdW-DF2_eV_per_nm²": -21.0, "change_of_work_function_eV": {"rev-vdW-DF2": -0.9, "r²SCAN+rVV10": -0.99, "optB88-vdW": -0.84, "BEEF-vdW": -0.79}, "work_function_of_the_clean_slab_eV": {"rev-vdW-DF2": 5.0, "r²SCAN+rVV10": 5.0, "optB88-vdW": 4.99, "BEEF-vdW": 5.01}, "tilt_of_each_tail_degrees": [26, 32], "thickness_Å": 6.4, "gauche_bonds_within_the_cell's_tails": 0, "each_molecule's_bonds_to_the_face_Å": ["C–Ta 2.02, C–Ta 2.20, C–Ta 2.21, C–Ta 2.25, C–Ta 2.33, C–Ta 2.39", "C–Ta 2.02, C–Ta 2.21, C–Ta 2.22, C–Ta 2.25, C–Ta 2.33, C–Ta 2.40"], "packings_relaxed_with_the_potential": 80, "DFT's_other_packings_above_it_eV_per_molecule": [0.01, 0.23]}, {"molecules_per_nm²": 4.35, "area_per_molecule_Å²": 23.0, "molecules_in_the_cell": 1, "k_points": "8×10", "energy_of_the_equation_per_molecule_eV": {"rev-vdW-DF2": -4.23, "r²SCAN+rVV10": -4.64, "optB88-vdW": -4.19, "BEEF-vdW": -3.8}, "energy_per_area_in_rev-vdW-DF2_eV_per_nm²": -18.4, "change_of_work_function_eV": {"rev-vdW-DF2": -0.99, "r²SCAN+rVV10": -1.1, "optB88-vdW": -0.93, "BEEF-vdW": -0.9}, "work_function_of_the_clean_slab_eV": {"rev-vdW-DF2": 5.03, "r²SCAN+rVV10": 5.01, "optB88-vdW": 4.99, "BEEF-vdW": 5.01}, "tilt_of_each_tail_degrees": [43], "thickness_Å": 5.8, "gauche_bonds_within_the_cell's_tails": 0, "each_molecule's_bonds_to_the_face_Å": ["C–Ta 2.01, C–Ta 2.21, C–Ta 2.21, C–Ta 2.23, C–Ta 2.38, C–Ta 2.39"], "packings_relaxed_with_the_potential": 52, "DFT's_other_packings_above_it_eV_per_molecule": [0.04, 0.13]}, {"molecules_per_nm²": 3.72, "area_per_molecule_Å²": 26.8, "molecules_in_the_cell": 2, "k_points": "4×8", "energy_of_the_equation_per_molecule_eV": {"rev-vdW-DF2": -4.2, "r²SCAN+rVV10": -4.63, "optB88-vdW": -4.15, "BEEF-vdW": -3.78}, "energy_per_area_in_rev-vdW-DF2_eV_per_nm²": -15.7, "change_of_work_function_eV": {"rev-vdW-DF2": -0.91, "r²SCAN+rVV10": -1.02, "optB88-vdW": -0.87, "BEEF-vdW": -0.82}, "work_function_of_the_clean_slab_eV": {"rev-vdW-DF2": 4.99, "r²SCAN+rVV10": 5.01, "optB88-vdW": 4.99, "BEEF-vdW": 5.01}, "tilt_of_each_tail_degrees": [53, 43], "thickness_Å": 5.6, "gauche_bonds_within_the_cell's_tails": 0, "each_molecule's_bonds_to_the_face_Å": ["C–Ta 2.03, C–Ta 2.22, C–Ta 2.22, C–Ta 2.24, C–Ta 2.36, C–Ta 2.38", "C–Ta 2.03, C–Ta 2.21, C–Ta 2.22, C–Ta 2.23, C–Ta 2.33, C–Ta 2.35"], "packings_relaxed_with_the_potential": 78, "DFT's_other_packings_above_it_eV_per_molecule": [0.01, 0.12]}], "between_the_densities": {"molecules_per_nm²_with_the_lowest_energy_per_molecule": {"rev-vdW-DF2": 4.35, "r²SCAN+rVV10": 4.35, "optB88-vdW": 4.35, "BEEF-vdW": 4.35}, "one_density_is_within_0.05_eV_of_the_lowest_in_every_method": true, "energy_of_each_added_molecule_eV": {"from 3.72 to 4.35 per nm²": {"rev-vdW-DF2": -4.4, "r²SCAN+rVV10": -4.7, "optB88-vdW": -4.4, "BEEF-vdW": -4.0}, "from 4.35 to 5.21 per nm²": {"rev-vdW-DF2": -3.0, "r²SCAN+rVV10": -3.3, "optB88-vdW": -3.0, "BEEF-vdW": -2.3}}, "note": "An added molecule's energy is a small difference between two layers, which magnifies their errors several times."}, "structure_of_one_layer": {"molecules_per_nm²": 4.35, "cell_Å": [[4.754, 2.689, 0.0], [-3.803, 2.689, 0.0], [0.0, 0.0, 36.0]], "atoms_Å": ["Ta 0.95 1.34 1.00 held", "Ta 1.90 2.69 3.33 held", "Ta -1.90 1.35 5.64", "Ta -0.88 2.64 8.05", "Ta 0.00 4.03 1.00 held", "Ta 0.00 0.00 3.33 held", "Ta 0.96 1.34 5.66", "Ta 1.96 2.70 7.97", "Ta -1.90 1.34 1.00 held", "Ta -0.95 2.69 3.33 held", "Ta 0.00 4.03 5.64", "Ta 0.01 -0.06 7.98", "C -2.22 3.59 9.21", "C -3.33 4.37 9.53", "C -3.63 4.68 11.01", "C -2.53 5.53 11.64", "C -2.82 5.92 13.09", "C -1.71 6.78 13.70", "H -3.72 3.71 11.55", "H -4.60 5.19 11.10", "H -1.56 5.00 11.58", "H -2.41 6.45 11.03", "H -3.78 6.46 13.14", "H -2.96 5.01 13.70", "H -1.55 7.70 13.11", "H -0.75 6.24 13.71", "H -1.94 7.08 14.73"]}, "run_times": ["rev-vdW-DF2 relaxation of a molecule in VASP, with the learned potential PET-MAD-S choosing the steps (16 atoms): 193 s on 32 vCPUs (AMD EPYC).", "single points of a molecule in VASP, in rev-vdW-DF2, optB88-vdW, BEEF-vdW (16 atoms): 269 s on 32 vCPUs (AMD EPYC).", "single points of a molecule in VASP, in r²SCAN+rVV10 (16 atoms): 218 s on 32 vCPUs (AMD EPYC).", "rev-vdW-DF2 relaxation of a molecule in VASP, with the learned potential PET-MAD-S choosing the steps (2 atoms): 160 s on 8 vCPUs (AMD EPYC).", "single points of a molecule in VASP, in rev-vdW-DF2, optB88-vdW, BEEF-vdW (2 atoms): 206 s on 8 vCPUs (AMD EPYC).", "single points of a molecule in VASP, in r²SCAN+rVV10 (2 atoms): 183 s on 8 vCPUs (AMD EPYC).", "search over packings with the learned potential PET-MAD-S and D3, 2 runs (50 to 58 atoms): 182 to 349 s each on 32 vCPUs (AMD EPYC).", "rev-vdW-DF2 relaxation in VASP, with the learned potential PET-MAD-S choosing the steps, 14 runs (12 to 50 atoms): 459 to 2,179 s each on 16 vCPUs (AMD EPYC, Intel Xeon).", "single points in VASP, in rev-vdW-DF2, optB88-vdW, BEEF-vdW, 7 runs (12 to 50 atoms): 1,240 to 4,315 s each on 16 vCPUs (AMD EPYC).", "single points in VASP, in r²SCAN+rVV10, 6 runs (12 to 58 atoms): 1,780 to 4,966 s each on 32 vCPUs (AMD EPYC, Intel Xeon).", "single points in VASP, in rev-vdW-DF2, with spin, 2 runs (27 to 50 atoms): 546 to 887 s each on 16 vCPUs (AMD EPYC).", "search over packings with the learned potential PET-MAD-S and D3 (27 atoms): 119 s on 16 vCPUs (AMD EPYC).", "rev-vdW-DF2 relaxation in VASP, with the learned potential PET-MAD-S choosing the steps, 3 runs (58 atoms): 941 to 2,687 s each on 32 vCPUs (AMD EPYC, Intel Xeon).", "single points in VASP, in rev-vdW-DF2, optB88-vdW, BEEF-vdW, 3 runs (58 atoms): 2,029 to 2,622 s each on 32 vCPUs (AMD EPYC).", "single points in VASP, in rev-vdW-DF2, with spin (58 atoms): 746 s on 32 vCPUs (AMD EPYC)."]}